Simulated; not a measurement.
{"formula": "MgNb2O4", "space_group": "Pbcm", "property": "lattice thermal conductivity", "of": {"temperature_K": 300}, "method": {"name": "harmonic phonons by finite displacements in r²SCAN", "program": "Our DFT code for the forces and phonopy 4.13 for the interpolation, with our own scripts for the force constants and sums", "known_error": "In our tests of r²SCAN, 11 of 136 crystals with a measured structure had an imaginary mode, and in 7 crystals whose lowest mode was at 20i to 73i cm⁻¹, VASP's lay within 9 cm⁻¹ of it."}, "notes": ["The remaining notes are on the crystal's structure and ground state.", "The crystal lies 37 meV per atom above another structure of this formula, one from our own calculations in space group Pnnm.", "The gap in r²SCAN is typically 20 to 30% too narrow, by our tests."], "structure": {"cell": {"a": 4.997, "b": 11.007, "c": 5.773}, "sites": [["Mg", "4d", 0.1876, 0.0034, 0.25], ["Nb", "4c", 0.344, 0.25, 0], ["Nb", "4d", 0.1603, 0.7443, 0.25], ["O", "4d", 0.477, 0.866, 0.25], ["O", "4d", 0.4948, 0.1298, 0.25], ["O", "8e", 0.0082, 0.1267, 0.5032]], "relaxed_in": "r²SCAN", "starting_structure": "a guess, made by putting other elements into another crystal's structure, and relaxing or resizing it with learned potentials"}, "values": {"conductivity_W_per_m_K": null}, "ground_state": {"method": "r²SCAN", "program": "our DFT code", "energy_above_hull_meV_per_atom": 37, "magnetic_order": "none"}, "notes_on_the_results": {"notes": ["No conductivity was calculated, since the Boltzmann equation needs every phonon to be real.", "There are imaginary modes at 2 of the 8 wavevectors that were calculated. The lowest calculated mode is 18i cm⁻¹ at Γ. It has 74% of its kinetic energy on Nb and 25% on O, and moves the atoms mostly along c. So the crystal would probably distort at 0 K, unless zero-point motion prevents it. Heat can make such a structure stable, which harmonic phonons can't show."]}, "run_times": {"this_property": ["Our DFT code, r²SCAN single point (28 atoms, 96 k-points): 31 s on 4 vCPUs (AMD EPYC).", "Our DFT code, r²SCAN single point, 109 runs: from 25 s (28 atoms, 96 k-points) to 96 s (56 atoms, 48 k-points) on 16 vCPUs (AMD EPYC), summing to 1.7 h.", "Our DFT code, r²SCAN DFPT permittivity and Born charges with their ground state (28 atoms, 48 k-points, further k-points of its own for the field's response): 40 s on 16 vCPUs (AMD EPYC).", "phonopy, phonon spectrum and thermal properties from given force constants (28 atoms): 16 s on 4 vCPUs (Intel Xeon).", "phonopy, phonon density of states from given force constants (28 atoms): 3 s on 4 vCPUs (Intel Xeon).", "Together these used 28 vCPU-hours."]}}